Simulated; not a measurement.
{"formula": "EuNiAl9", "space_group": "P6_3/mmc", "property": "magnetic ground state among collinear orders", "method": {"name": "r²SCAN", "program": "dft", "known_error": "On compounds whose moments are Eu's in our tests, it told rightly whether a magnet has a net moment or is an antiferromagnet in 40 of 65, gave a net moment to 25 of the 51 antiferromagnets, and gave moments to all 6 that have no magnetic order. Its competing phases and elements may have used any of our builds. Put on one zero, their energies agreed within 0.13 meV per atom in nine of ten, but about one magnetic run in fifty ended in another state."}, "notes": ["The moments are spins alone, and a site's is that within a sphere whose radius is about 0.4 of its atom's shortest bond.", "r²SCAN puts Eu's filled 4f levels too high, which narrows the gap of a compound of divalent Eu or closes it, and its volume can be 5% too small.", "r²SCAN can choose the wrong magnetic order in a metal."], "caution": "Some of these results are doubtful; see the notes after them.", "structure": {"cell": {"a": 7.492, "c": 7.975}, "sites": [["Eu", "2b", 0, 0, 0.25], ["Ni", "2c", "1/3", "2/3", 0.25], ["Al", "6h", 0.5234, 0.0468, 0.25], ["Al", "12k", 0.2091, 0.4182, 0.0158]], "relaxed_in": "r²SCAN", "starting_structure": "a guess, made by putting other elements into another crystal's structure, and relaxing or resizing it with learned potentials"}, "values": {"magnetic_order": "antiferromagnetic", "kind_of_order_is_decided_in_this_method": false, "net_moment_μB_per_formula_unit": 0.0, "site_moments_μB": {"Eu": [6.86, -6.86]}, "list_of_orders": [{"order": "the ground state's order (spins opposed in none of the Eu–Eu pairs at 3.98 Å and 2/3 at 7.50 Å)", "energy_meV_per_magnetic_atom": -3.1}, {"order": "spins opposed in half of the Eu–Eu pairs at 3.98 Å and 2/3 at 7.50 Å", "energy_meV_per_magnetic_atom": -1.9}, {"order": "spins opposed in all of the Eu–Eu pairs at 3.98 Å and 2/3 at 7.50 Å", "energy_meV_per_magnetic_atom": -1.2}, {"order": "parallel spins", "energy_meV_per_magnetic_atom": 0}]}, "ground_state": {"method": "r²SCAN", "program": "dft", "energy_above_hull_meV_per_atom": 6}, "notes_on_the_results": {"notes": ["By their coarse meshes of k-points, the list's energies can be several meV off.", "The magnetic order is undecided, since the lowest states are too close to rank with confidence. One of them has a net moment of 7.1 μB per formula unit, and the values are for another. Spins are parallel out to 3.99 Å, and opposed in 2/3 of the Eu–Eu pairs at 7.49 Å and in none at 7.97 Å. The spins form alternating (100) layers, 6.5 Å apart.", "This is the lowest state found from six collinear starts. The list's distances and energies, per Eu, are from rougher runs with fewer k-points, on the structure relaxed from parallel spins. With the two compared states relaxed and with the full k-points, this state lies 1.9 meV per Eu below parallel spins. The list leaves out further states, from +4.9 up."]}}